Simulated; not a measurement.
{"series": "Ordered monolayers: R = ethyl; bare Cu₂O(111); 4.84 molecules per nm²", "what_changes": "the head", "about": "These values are gathered from the members' own records, and the series may have further members that aren't given here. A pair of members is compared in the methods that have both. The methods disagree on it if two put it in opposite orders, each by more than any stated margin, and it's otherwise too close to tell if one is within that margin. Signs are counted likewise. A percentage is null where the mean size is within the margin. Agreement between methods doesn't show that they're right.", "quantities": [{"quantity": "the energy of the equation, per molecule, in eV", "methods_and_checks": ["Plane-wave PAW DFT in VASP 6.6.1, at 0 K with no vibrations. rev-vdW-DF2 relaxed the structures, and r²SCAN+rVV10, optB88-vdW and BEEF-vdW are single points on those. These calculations missed our marks against measured monolayers, as their changes of work function are off by 69 to 87%, mostly too negative, and their energies are unchecked. A second, harder search of 55 random layers found a packing over 0.1 eV lower for 3 of them, by up to 0.3 eV (16%). It moved their changes of work function, which depend strongly on the packing, by about 0.14 eV (12%) on average, and by up to 1.6 eV."], "members": [{"member": "R–COOH → RCOO* + H*", "note": "Not every molecule has a bond to the face, going by distances. Protons moved as it relaxed. In each cell the molecules have given 2 to the face, where by the equation they give 3. The values are of the relaxed structure. One of the face's Cu has moved by 1.6 Å under the layer, and the values include that change of the face.", "rev-vdW-DF2": -1.38, "r²SCAN+rVV10": -1.52, "optB88-vdW": -1.56, "BEEF-vdW": -1.14}, {"member": "R–PO(OH)₂ → RPO₃H* + H*", "note": "Not every molecule has a bond to the face, going by distances. Protons moved as it relaxed. In each cell the molecules have given 2 to the face, where by the equation they give 3. The values are of the relaxed structure. One of the face's Cu has moved by 0.9 Å under the layer, and the values include that change of the face.", "rev-vdW-DF2": -2.07, "r²SCAN+rVV10": -2.27, "optB88-vdW": -2.27, "BEEF-vdW": -1.62}, {"member": "R–SH → RS* + H*", "note": "The molecules have pulled 2 Cu a cell out of the face, so they may go on to etch it.", "rev-vdW-DF2": -1.79, "r²SCAN+rVV10": -1.93, "optB88-vdW": -1.88, "BEEF-vdW": -1.53}], "agreement": {"margin": 0.1, "all methods": {"on_each_member's_sign": {"agree": 3, "disagree": 0}, "on_each_pair's_order": {"agree": 2, "disagree": 0, "too_close_to_tell": 1}}, "r²SCAN+rVV10 against rev-vdW-DF2": {"on_each_member's_sign": {"agree": 3, "disagree": 0}, "on_each_pair's_order": {"agree": 3, "disagree": 0}, "mean_difference": -0.16, "mean_absolute_difference_as_percent_of_the_mean_size": 9.2, "mean_absolute_difference_in_changes_between_members_as_percent_of_their_mean_size": 8.7}, "optB88-vdW against rev-vdW-DF2": {"on_each_member's_sign": {"agree": 3, "disagree": 0}, "on_each_pair's_order": {"agree": 3, "disagree": 0}, "mean_difference": -0.157, "mean_absolute_difference_as_percent_of_the_mean_size": 9.0, "mean_absolute_difference_in_changes_between_members_as_percent_of_their_mean_size": 15.9}, "BEEF-vdW against rev-vdW-DF2": {"on_each_member's_sign": {"agree": 3, "disagree": 0}, "on_each_pair's_order": {"agree": 2, "disagree": 0, "too_close_to_tell": 1}, "mean_difference": 0.317, "mean_absolute_difference_as_percent_of_the_mean_size": 18.1, "mean_absolute_difference_in_changes_between_members_as_percent_of_their_mean_size": 30.4}}}, {"quantity": "the change of work function, in eV", "methods_and_checks": ["Plane-wave PAW DFT in VASP 6.6.1, at 0 K with no vibrations. rev-vdW-DF2 relaxed the structures, and r²SCAN+rVV10, optB88-vdW and BEEF-vdW are single points on those. These calculations missed our marks against measured monolayers, as their changes of work function are off by 69 to 87%, mostly too negative, and their energies are unchecked. A second, harder search of 55 random layers found a packing over 0.1 eV lower for 3 of them, by up to 0.3 eV (16%). It moved their changes of work function, which depend strongly on the packing, by about 0.14 eV (12%) on average, and by up to 1.6 eV."], "members": [{"member": "R–COOH → RCOO* + H*", "note": "Not every molecule has a bond to the face, going by distances. Protons moved as it relaxed. In each cell the molecules have given 2 to the face, where by the equation they give 3. The values are of the relaxed structure. One of the face's Cu has moved by 1.6 Å under the layer, and the values include that change of the face.", "rev-vdW-DF2": -1.05, "r²SCAN+rVV10": -1.07, "optB88-vdW": -1.04, "BEEF-vdW": -0.9}, {"member": "R–PO(OH)₂ → RPO₃H* + H*", "note": "Not every molecule has a bond to the face, going by distances. Protons moved as it relaxed. In each cell the molecules have given 2 to the face, where by the equation they give 3. The values are of the relaxed structure. One of the face's Cu has moved by 0.9 Å under the layer, and the values include that change of the face.", "rev-vdW-DF2": -1.16, "r²SCAN+rVV10": -1.15, "optB88-vdW": -1.15, "BEEF-vdW": -0.99}, {"member": "R–SH → RS* + H*", "note": "The molecules have pulled 2 Cu a cell out of the face, so they may go on to etch it.", "rev-vdW-DF2": -1.43, "r²SCAN+rVV10": -1.45, "optB88-vdW": -1.43, "BEEF-vdW": -1.32}], "agreement": {"margin": 0.3, "all methods": {"on_each_member's_sign": {"agree": 3, "disagree": 0}, "on_each_pair's_order": {"agree": 1, "disagree": 0, "too_close_to_tell": 2}}, "r²SCAN+rVV10 against rev-vdW-DF2": {"on_each_member's_sign": {"agree": 3, "disagree": 0}, "on_each_pair's_order": {"agree": 1, "disagree": 0, "too_close_to_tell": 2}, "mean_difference": -0.01, "mean_absolute_difference_as_percent_of_the_mean_size": 1.4, "mean_absolute_difference_in_changes_between_members_as_percent_of_their_mean_size": null}, "optB88-vdW against rev-vdW-DF2": {"on_each_member's_sign": {"agree": 3, "disagree": 0}, "on_each_pair's_order": {"agree": 1, "disagree": 0, "too_close_to_tell": 2}, "mean_difference": 0.00667, "mean_absolute_difference_as_percent_of_the_mean_size": 0.5, "mean_absolute_difference_in_changes_between_members_as_percent_of_their_mean_size": null}, "BEEF-vdW against rev-vdW-DF2": {"on_each_member's_sign": {"agree": 3, "disagree": 0}, "on_each_pair's_order": {"agree": 1, "disagree": 0, "too_close_to_tell": 2}, "mean_difference": 0.143, "mean_absolute_difference_as_percent_of_the_mean_size": 11.8, "mean_absolute_difference_in_changes_between_members_as_percent_of_their_mean_size": null}}}]}